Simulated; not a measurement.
{"material": "Fm-3m HfN(100) on P3₁21 Te(10-10)", "family": "metals on semiconductors and insulators", "design": {"substrate": "Te", "film": "HfN", "fit": 1}, "method": "One abrupt interface between two stoichiometric slabs in vacuum, at 0 K, with the film strained to the substrate. Indices are on the axes of each space group's standard setting. Each crystal was relaxed beforehand in r²SCAN+rVV10 in VASP. The learned potential PET-MAD ranked its faces and endings, and with D3 chose the arrangement, and but for magnetic metals and some other magnets set the film's thinning and inner displacements and each slab's far face, which DFT holds as they are. r²SCAN+rVV10 in our DFT code (PAW, 480 eV, dipole correction) relaxed up to 6 Å on each side of the interface, and the same atoms of each slab alone, for up to three pairs of endings. The values are those of the pair with the highest work of separation less the cost of its two cuts, which is the potential's less what the bare slabs gain in DFT. Band edges are those of the unstrained bulk crystals in HSE06, plus any spin–orbit shift from r²SCAN in VASP, lined up by the atoms' potentials in each slab's middle, and followed to the interface along any field there.", "check_against_measurements": {"summary": "The barriers were compared with published measurements on 249 pairs, whatever face was measured and with a pair's two barriers related by its measured gap, and were 0.45 eV off for electrons and 0.53 for holes (root mean square), with the largest misses on wide gaps. Their differences between two substrates under one metal beat predicting none, though for electrons only narrowly without the gaps of over 5 eV, but those between two metals on one substrate didn't: they were 0.44 eV off against 0.38, though 70% of those measured at 0.2 eV or more had the right sign. The works were compared with those of 62 pairs, mostly from liquid drops on ceramics or glass and then raised by 28% (the median by which the solid metals' calculated surface energies exceed their liquids' measured surface tensions), and were 0.76 J/m² too high on average, most of all on nitrides, SiC and diamond, and their differences were worse than predicting none (1.04 against 0.54 J/m²). The dipole is unchecked. Where two metals' barriers were calculated to differ by 0.65 eV or more, the measured difference was typically a third of that, so a ranking of metals is the calculation's, and may not hold in real contacts. The 25 electron barriers that were calculated at 0.6 eV or less, with 1.5 eV or more for holes, were 0.5 eV too low on average. About a fifth of the library was added after this comparison: most of its magnets, ordered alloys and semimetals, every crystal of over 24 atoms, and those with Pr, Nd or a noble gas. Eleven electron barriers with those metals, seven of them Cr's, were then 0.77 eV off, or 0.43 without Cr on BN, which was 2.2 eV too low. Three more were stopped unfinished.", "properties": {"electron barrier": {"bar": "missed, with an error in a change of substrate of 0.63 eV, against a bar of 0.40 and 1.31 for predicting no change", "least_change_taken_as_resolved": "0.65 eV"}, "hole barrier": {"bar": "missed, with an error in a change of substrate of 0.80 eV, against a bar of 0.40 and 1.71 for predicting no change", "least_change_taken_as_resolved": "0.8 eV"}}, "failed": {"a barrier's change between two metals on one substrate": "an error of 0.44 eV, against a bar of 0.40 and 0.38 for predicting no change", "work of separation": "an error in a change of 1.04 J/m², against a bar of 0.45 and 0.54 for predicting no change"}}, "known_limit": "Against measurements of liquid metals on crystals with a gap, this method's works of separation did worse than predicting no change. They are those of ideal, clean faces, and can be many times the measured ones, above all on diamond, SiC and nitrides.", "warnings": ["Nothing tests how far the two crystals would react in time, or whether this interface could be grown. Other faces, endings or oxygen contents can give very different values."], "caution": "Some of these results are doubtful; see the notes after them.", "substrate": {"formula": "Te", "space_group": "P3_121", "lattice_lengths_A": [4.467, 4.467, 5.95], "face": "(10-10)", "cells_in_the_ending": 1, "outer_planes_before_relaxing": "Te, Te at 1.0 Å, Te at 2.1 Å", "hse06_gap_eV": 0.41, "r2scan_rvv10_gap_without_spin_orbit_coupling_eV": 0.34, "spin_orbit_coupling_included": true, "bare_ionisation_energy_eV": 4.7, "bare_electron_affinity_eV": 4.29}, "film": {"formula": "HfN", "space_group": "Fm-3m", "lattice_lengths_A": [4.514, 4.514, 4.514], "face": "(100)", "cells_in_the_ending": 1, "outer_planes_before_relaxing": "HfN, HfN at 2.3 Å", "on_the_relaxed_bare_face": "each element's outermost atom lies at a depth of 0.0 Å for N and 0.2 Å for Hf", "note": "The lattice lengths are the unstrained crystal's, and the bare levels the strained film's.", "bare_work_function_eV": 2.18}, "fit": "8 cells of HfN(100) on 3 of Te(10-10), with [001] along [1-210], in 79.7 Å² and 150 atoms; the film is strained by −1.1% and −1.1% in the plane and +0.6% along its normal", "values": {"electron_barrier_eV": 0.3, "hole_barrier_eV": 0.11, "work_of_separation_J_per_m2": 1.88, "shortest_distance_across_A": 2.83, "interface_dipole_eV": -2.41}, "standard_errors": {}, "definitions": {"electron_barrier_eV": "The substrate's conduction edge less the Fermi level.", "hole_barrier_eV": "The Fermi level less the substrate's valence edge.", "work_of_separation_J_per_m2": "The energy to part the interface into two relaxed slabs, with the film still strained.", "shortest_distance_across_A": "The shortest distance between an atom of the substrate and one of the film.", "interface_dipole_eV": "How far joining raises the film's levels against the substrate's, from where a common vacuum level puts them."}, "search": ["the learned potential PET-MAD, with D3's dispersion, relaxed 32 placings, and has a work of separation of 1.78 J/m² for this one", "Te ends, before relaxing and in one cell of its face, in Te, Te at 1.0 Å, Te at 2.1 Å", "HfN ends, before relaxing and in one cell of its face, in HfN, HfN at 2.3 Å"], "other_endings": [], "bonding": "shortest distance across 2.83 Å (Hf–Te, the film's atom first); contacts within 1.17 times their covalent radii and 0.7 Å of both atoms' shortest: Hf–Te 11.3 per nm² at 2.83–3.05 Å", "structure": {"cell_A": [[4.467, 0.0, 0.0], [0.0, 17.851, 0.0], [0.0, 0.0, 50.4]], "symbols": "Te Te Te Te Te Te Te Te Te Te Te Te Te Te Te Te Te Te Te Te Te Te Te Te Te Te Te Te Te Te Te Te Te Te Te Te Te Te Te Te Te Te Te Te Te Te Te Te Te Te Te Te Te Te Hf N Hf N Hf N Hf N Hf N Hf N Hf N Hf N Hf N Hf N Hf N Hf N Hf N Hf N Hf N Hf N Hf N Hf N Hf N Hf N Hf N Hf N Hf N Hf N Hf N Hf N Hf N Hf N Hf N Hf N Hf N Hf N Hf N Hf N Hf N Hf N Hf N Hf N Hf N Hf N Hf N Hf N Hf N Hf N Hf N Hf N Hf N Hf N", "substrate_atoms": 54, "positions_from_the_learned_potential_A": [[2.75, 17.74, 7.4], [1.07, 1.9, 8.31], [2.82, 3.88, 9.42], [0.57, 17.84, 11.32], [3.28, 1.98, 12.33], [0.59, 3.97, 13.36], [2.83, 0.0, 15.18], [1.05, 1.98, 16.2], [2.83, 3.97, 17.23], [0.59, 0.0, 19.04], [3.28, 1.98, 20.07], [0.59, 3.97, 21.1], [2.83, 0.0, 22.91], [1.05, 1.98, 23.94], [2.83, 3.96, 24.96], [4.3, 0.86, 26.29], [2.72, 0.61, 28.87], [4.45, 3.69, 28.63], [2.75, 5.84, 7.4], [1.07, 7.85, 8.31], [2.82, 9.83, 9.42], [0.57, 5.94, 11.32], [3.28, 7.93, 12.33], [0.59, 9.92, 13.36], [2.83, 5.95, 15.18], [1.05, 7.93, 16.2], [2.83, 9.92, 17.23], [0.59, 5.95, 19.04], [3.28, 7.93, 20.07], [0.59, 9.92, 21.1], [2.83, 5.95, 22.91], [1.05, 7.93, 23.94], [2.83, 9.91, 24.93], [2.37, 5.86, 28.55], [0.17, 7.95, 28.55], [2.25, 10.21, 28.58], [2.75, 11.79, 7.4], [1.07, 13.8, 8.31], [2.82, 15.78, 9.42], [0.57, 11.89, 11.32], [3.28, 13.88, 12.33], [0.59, 15.87, 13.36], [2.83, 11.9, 15.18], [1.05, 13.88, 16.2], [2.83, 15.87, 17.23], [0.59, 11.9, 19.04], [3.28, 13.88, 20.07], [0.59, 15.87, 21.1], [2.83, 11.9, 22.91], [1.05, 13.88, 23.94], [2.85, 16.09, 25.08], [0.95, 11.94, 26.76], [3.95, 13.4, 28.64], [1.22, 15.87, 28.8], [4.36, 10.53, 42.79], [2.13, 10.53, 43.0], [2.12, 10.52, 40.62], [4.36, 10.52, 40.64], [4.36, 10.53, 38.36], [2.12, 10.53, 38.36], [2.12, 10.52, 36.07], [4.35, 10.52, 36.12], [4.35, 10.53, 33.83], [2.11, 10.52, 33.74], [2.1, 10.53, 31.48], [4.34, 10.53, 31.57], [4.36, 14.99, 42.79], [2.13, 14.99, 43.0], [2.12, 14.99, 40.62], [4.36, 14.99, 40.64], [4.36, 14.99, 38.36], [2.12, 14.99, 38.36], [2.11, 14.98, 36.09], [4.35, 14.98, 36.13], [4.32, 15.01, 33.85], [2.09, 14.99, 33.76], [2.08, 15.01, 31.52], [4.29, 15.03, 31.67], [2.13, 12.76, 42.79], [4.36, 12.76, 43.0], [4.36, 12.76, 40.62], [2.13, 12.76, 40.64], [2.12, 12.76, 38.36], [4.36, 12.76, 38.36], [4.35, 12.75, 36.07], [2.11, 12.75, 36.13], [2.09, 12.75, 33.84], [4.33, 12.77, 33.74], [4.32, 12.76, 31.48], [2.08, 12.77, 31.59], [4.36, 1.6, 42.79], [2.13, 1.6, 43.0], [2.12, 1.6, 40.62], [4.36, 1.6, 40.64], [4.36, 1.6, 38.36], [2.12, 1.6, 38.36], [2.13, 1.6, 36.09], [4.36, 1.6, 36.13], [4.38, 1.57, 33.86], [2.15, 1.58, 33.77], [2.15, 1.59, 31.54], [4.41, 1.56, 31.66], [2.13, 17.22, 42.79], [4.36, 17.22, 43.0], [4.36, 17.22, 40.62], [2.13, 17.22, 40.64], [2.12, 17.22, 38.36], [4.36, 17.22, 38.36], [4.35, 17.22, 36.12], [2.12, 17.22, 36.13], [2.12, 17.21, 33.86], [4.35, 17.22, 33.78], [4.35, 17.23, 31.12], [2.12, 17.2, 31.72], [4.36, 6.06, 42.79], [2.13, 6.06, 43.0], [2.12, 6.06, 40.62], [4.36, 6.06, 40.64], [4.36, 6.06, 38.36], [2.12, 6.06, 38.36], [2.13, 6.06, 36.07], [4.37, 6.06, 36.13], [4.37, 6.05, 33.85], [2.14, 6.05, 33.76], [2.15, 6.05, 31.51], [4.38, 6.04, 31.63], [2.13, 3.83, 42.79], [4.36, 3.83, 43.0], [4.36, 3.83, 40.62], [2.13, 3.83, 40.64], [2.12, 3.83, 38.36], [4.36, 3.83, 38.36], [4.37, 3.83, 36.09], [2.13, 3.83, 36.13], [2.14, 3.82, 33.86], [4.38, 3.81, 33.77], [4.39, 3.81, 31.46], [2.15, 3.8, 31.63], [2.13, 8.29, 42.79], [4.36, 8.29, 43.0], [4.36, 8.29, 40.62], [2.13, 8.29, 40.64], [2.12, 8.29, 38.36], [4.36, 8.29, 38.36], [4.36, 8.29, 36.07], [2.13, 8.29, 36.13], [2.13, 8.29, 33.84], [4.36, 8.29, 33.75], [4.37, 8.28, 31.48], [2.14, 8.28, 31.61]], "relaxed_positions_A": [[2.75, 17.74, 7.4], [1.07, 1.9, 8.31], [2.82, 3.88, 9.42], [0.57, 17.84, 11.32], [3.28, 1.98, 12.33], [0.59, 3.97, 13.36], [2.83, 0.0, 15.18], [1.05, 1.98, 16.2], [2.83, 3.97, 17.23], [0.59, 0.0, 19.04], [3.28, 1.98, 20.07], [0.59, 3.97, 21.1], [2.83, 0.0, 22.91], [1.05, 1.98, 23.94], [2.85, 3.97, 24.93], [4.33, 0.84, 26.31], [2.79, 0.59, 28.88], [4.5, 3.62, 28.66], [2.75, 5.84, 7.4], [1.07, 7.85, 8.31], [2.82, 9.83, 9.42], [0.57, 5.94, 11.32], [3.28, 7.93, 12.33], [0.59, 9.92, 13.36], [2.83, 5.95, 15.18], [1.05, 7.93, 16.2], [2.83, 9.92, 17.23], [0.59, 5.95, 19.04], [3.28, 7.93, 20.07], [0.59, 9.92, 21.1], [2.83, 5.95, 22.91], [1.05, 7.93, 23.94], [2.83, 9.93, 24.92], [2.51, 5.8, 28.58], [0.24, 7.92, 28.58], [2.28, 10.22, 28.6], [2.75, 11.79, 7.4], [1.07, 13.8, 8.31], [2.82, 15.78, 9.42], [0.57, 11.89, 11.32], [3.28, 13.88, 12.33], [0.59, 15.87, 13.36], [2.83, 11.9, 15.18], [1.05, 13.88, 16.2], [2.83, 15.87, 17.23], [0.59, 11.9, 19.04], [3.28, 13.88, 20.07], [0.59, 15.87, 21.1], [2.83, 11.9, 22.91], [1.05, 13.88, 23.94], [2.85, 16.07, 25.06], [1.0, 11.95, 26.76], [3.98, 13.43, 28.64], [1.28, 15.9, 28.8], [4.36, 10.53, 42.81], [2.13, 10.53, 43.02], [2.12, 10.53, 40.64], [4.36, 10.53, 40.66], [4.36, 10.53, 38.38], [2.12, 10.53, 38.38], [2.12, 10.54, 36.06], [4.35, 10.53, 36.17], [4.35, 10.54, 33.87], [2.12, 10.53, 33.74], [2.11, 10.54, 31.51], [4.35, 10.54, 31.6], [4.36, 14.99, 42.81], [2.13, 14.99, 43.02], [2.12, 14.99, 40.64], [4.36, 14.99, 40.66], [4.36, 14.99, 38.38], [2.12, 14.99, 38.38], [2.11, 15.0, 36.07], [4.35, 15.0, 36.17], [4.33, 15.02, 33.86], [2.1, 15.0, 33.75], [2.09, 15.02, 31.51], [4.29, 15.03, 31.67], [2.13, 12.76, 42.81], [4.36, 12.76, 43.02], [4.36, 12.76, 40.64], [2.12, 12.76, 40.66], [2.12, 12.76, 38.38], [4.36, 12.76, 38.38], [4.35, 12.76, 36.06], [2.11, 12.76, 36.17], [2.1, 12.77, 33.87], [4.34, 12.77, 33.72], [4.33, 12.77, 31.48], [2.09, 12.78, 31.61], [4.36, 1.61, 42.81], [2.13, 1.6, 43.02], [2.12, 1.6, 40.64], [4.36, 1.6, 40.66], [4.36, 1.6, 38.38], [2.12, 1.6, 38.38], [2.13, 1.6, 36.08], [4.36, 1.6, 36.17], [4.37, 1.58, 33.87], [2.14, 1.6, 33.75], [2.15, 1.6, 31.53], [4.4, 1.58, 31.68], [2.13, 17.22, 42.81], [4.36, 17.22, 43.02], [4.36, 17.22, 40.64], [2.12, 17.22, 40.66], [2.12, 17.22, 38.38], [4.36, 17.22, 38.38], [4.35, 17.22, 36.11], [2.12, 17.22, 36.17], [2.12, 17.22, 33.87], [4.35, 17.23, 33.76], [4.35, 17.23, 31.16], [2.11, 17.22, 31.71], [4.36, 6.07, 42.81], [2.13, 6.07, 43.02], [2.12, 6.07, 40.64], [4.36, 6.07, 40.66], [4.36, 6.07, 38.38], [2.12, 6.07, 38.38], [2.13, 6.06, 36.07], [4.36, 6.07, 36.17], [4.37, 6.06, 33.88], [2.14, 6.06, 33.74], [2.13, 6.06, 31.49], [4.38, 6.06, 31.66], [2.13, 3.84, 42.81], [4.36, 3.84, 43.02], [4.36, 3.84, 40.64], [2.12, 3.84, 40.66], [2.12, 3.84, 38.38], [4.36, 3.84, 38.38], [4.36, 3.83, 36.08], [2.13, 3.83, 36.17], [2.14, 3.83, 33.89], [4.37, 3.83, 33.76], [4.38, 3.83, 31.48], [2.15, 3.83, 31.65], [2.13, 8.3, 42.81], [4.36, 8.3, 43.02], [4.36, 8.3, 40.64], [2.12, 8.3, 40.66], [2.12, 8.3, 38.38], [4.36, 8.3, 38.38], [4.36, 8.3, 36.06], [2.12, 8.3, 36.17], [2.13, 8.3, 33.87], [4.36, 8.3, 33.73], [4.36, 8.29, 31.49], [2.14, 8.29, 31.64]], "largest_force_eV_per_A": 0.028}, "notes_on_the_results": {"warnings": ["The joined cell has rearranged, moving an atom of Te in Te by 2.6 Å, and another search could end elsewhere."]}, "run_times": ["structure search with the learned potential PET-MAD and D3 (150 atoms): 335 s on 16 vCPUs (AMD EPYC).", "r²SCAN+rVV10 potentials and edges of a bulk crystal in our DFT code (3 atoms): 4 s on 16 vCPUs (AMD EPYC).", "HSE06 band edges of a bulk crystal in our DFT code (3 atoms): 7 s on 16 vCPUs (AMD EPYC).", "r²SCAN+rVV10 relaxation of a slab in our DFT code, 3 runs (54 to 150 atoms): 67 to 1,023 s each on 16 vCPUs (AMD EPYC, Intel Xeon).", "r²SCAN+rVV10 single point of a slab in our DFT code, 3 runs (54 to 150 atoms): 48 to 738 s each on 16 vCPUs (AMD EPYC, Intel Xeon)."]}